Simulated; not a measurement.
{"property": "segregation of a dopant, solute or vacancy to a planar fault", "host": "InP", "host_structure": "zinc-blende", "fault": "intrinsic stacking fault on (1 1 1)", "guest": "Ge on a site of In, at a charge of +1", "series": ["Guests on sites of In at the intrinsic stacking fault on (1 1 1) in zinc-blende InP"], "definition": "A segregation energy is that of the cell with the guest at a site, less that with it at the reference, 13.3 Å from the fault's middle. A negative one means that the fault binds the guest. The cell has a uniform background of opposite charge, and no free carriers. The record is for this charge alone, which needn't be the stable one. The fault is polar: in r²SCAN an electron's potential energy steps by +0.033 eV across it, as the height rises towards the cation face. So a positive guest lies 0.033 eV higher anywhere below the fault, until free carriers screen the step. Its energies are shifted to count from the crystal on the other side, with the repeated cell's own field taken out. Every method takes r²SCAN's step, so they agree more than they otherwise would. ", "method": "r²SCAN in VASP 6.6.1, with plane waves and PAW, in a fixed periodic cell of 192 sites, in which the faults lie 27 Å apart and the guest 14.6 Å from its images. The learned potential PET-MAD, which knows no charge, relaxed 20 starts, with the guest or its neighbours pushed off each site. r²SCAN relaxed every atom, from each ideal site, shaken and without symmetry. It took the PAW files P, In and Ge_d, and our own optimiser moved the atoms. Any Bader charges are critic2's, on VASP's grid, and any moments are within the PAW spheres. The plane waves had a cutoff of 390 eV, with Gaussian smearing of 0.01 eV, and energies are taken to zero width. The k-mesh was 2×2×1, shifted off Γ. Each final structure was run with and without spin, unless it had closed shells and a gap of over 0.4 eV, and the lower state kept. HSE06 and PBEsol repeated the main sites as single points on r²SCAN's structures, at 390 and 390 eV. The structures were scaled by 0.998 for PBEsol, which brings the pure host to that functional's own volume. HSE06 began from r²SCAN's spin, at the one k-point (¼, ¼, ¼) and with a coarser grid for the orbitals, and its energies add r²SCAN's change from those to its own mesh and grid. There is no spin–orbit coupling, and no vibration or temperature. Neighbours are listed out to 3.14 Å, or to 1.22 times the nearest one's distance if that is more. The clean fault's and the perfect crystal's values are from smaller cells, with their own meshes and cutoffs. VASP's warning BRMIX is harmless where it comes from starting a charged cell with neutral atoms' densities.", "known_errors": "No segregation energy has been checked against a measurement. Wider or longer cells moved ten guests' energies by 0.003 eV (3%) on average, and at most by 0.019. A search with about three times the starts, and harder shakes, changed one of 32 cases drawn at random by over 0.01 eV: an interstitial H, by 0.08. None of those guests had a lone pair. Any checks and tests that are quoted were made in another program, our DFT code, on like cells. On 33 cases in semiconductors, the two programs' segregation energies differed on average by 0.005 eV (2%) in r²SCAN and 0.004 (2%) in HSE06, and at most by 0.04 of 1.5 eV.", "segregation_energy_on_the_site_nearest_the_fault's_middle_eV": {"r2SCAN": 0.033, "HSE06": 0.029, "PBEsol": 0.029}, "agreement": "The methods agree on the sign. They span 0.004, or 13% of their mean size.", "lowest_site_near_the_fault": {"height_ang": 3.87, "segregation_energy_eV": {"r2SCAN": -0.001, "HSE06": -0.004, "PBEsol": -0.001}}, "sites": [{"height_ang": 0.43, "segregation_energy_eV": {"r2SCAN": 0.033, "HSE06": 0.029, "PBEsol": 0.029}, "r2SCAN": {"without_the_guest": {"stacking": "hexagonal", "neighbours_ang": "3 P at 2.576, 1 P at 2.581"}, "neighbours_ang": "3 P at 2.385, 1 P at 2.393", "move_off_the_site_ang": 0.01, "bader_charge_e": 0.7, "gap_on_a_mesh_that_misses_the_band_edges_eV": 1.51}}, {"height_ang": -3.01, "segregation_energy_eV": {"r2SCAN": 0.054, "HSE06": 0.054, "PBEsol": 0.05}, "r2SCAN": {"without_the_guest": {"stacking": "hexagonal", "neighbours_ang": "3 P at 2.576, 1 P at 2.581"}, "neighbours_ang": "3 P at 2.385, 1 P at 2.394", "move_off_the_site_ang": 0.0, "bader_charge_e": 0.7, "gap_on_a_mesh_that_misses_the_band_edges_eV": 1.5}}, {"height_ang": 3.87, "segregation_energy_eV": {"r2SCAN": -0.001, "HSE06": -0.004, "PBEsol": -0.001}, "r2SCAN": {"without_the_guest": {"stacking": "cubic", "neighbours_ang": "4 P at 2.574"}, "neighbours_ang": "4 P at 2.384", "move_off_the_site_ang": 0.0, "bader_charge_e": 0.7, "gap_on_a_mesh_that_misses_the_band_edges_eV": 1.53}}, {"height_ang": 10.73, "segregation_energy_eV": {"r2SCAN": 0.0}, "r2SCAN": {"without_the_guest": {"stacking": "cubic", "neighbours_ang": "4 P at 2.575"}, "neighbours_ang": "1 P at 2.381, 3 P at 2.387", "move_off_the_site_ang": 0.01, "bader_charge_e": 0.7, "gap_on_a_mesh_that_misses_the_band_edges_eV": 1.49}}, {"height_ang": -13.32, "role": "the reference", "stands_at_eV": 0.032, "r2SCAN": {"without_the_guest": {"stacking": "cubic", "neighbours_ang": "4 P at 2.575"}, "neighbours_ang": "1 P at 2.382, 3 P at 2.387", "move_off_the_site_ang": 0.0, "bader_charge_e": 0.7, "gap_on_a_mesh_that_misses_the_band_edges_eV": 1.48}}], "clean_fault_r2SCAN": {"energy_mJ_per_m2": 17.8, "expansion_along_the_normal_ang": 0.016, "volume_for_each_site_ang3": 26.3}, "perfect_crystal_r2SCAN": {"space_group": "F-43m (216)", "unstrained_cell_to_which_the_indices_refer": {"a_ang": 5.946, "b_ang": 5.946, "c_ang": 5.946, "alpha": 90.0, "beta": 90.0, "gamma": 90.0}, "bulk_modulus_at_fixed_shape_and_sites_GPa": 70, "unstrained_gap_on_its_own_denser_mesh_eV": 0.94}, "structures_r2SCAN": {"about": "The atoms are those nearest the guest, in Å from it, with z along the fault's normal.", "cell_ang": [[12.614, -7.283, 0.0], [0.0, 14.566, 0.0], [0.0, 0.0, 27.482]], "at_a_height_of_0.43_ang": ["Ge 0.000 0.000 0.000", "P -1.946 -1.125 -0.795", "P 0.002 2.248 -0.796", "P 1.947 -1.124 -0.795", "P -0.001 -0.002 2.393", "In -4.170 0.034 0.025", "In -2.115 3.595 0.025", "In 2.118 3.595 0.024", "In 4.173 0.034 0.024", "In -2.054 -3.632 0.025", "In 2.057 -3.631 0.025", "In -2.063 -1.192 -3.430", "In 0.000 2.429 3.397", "In -2.105 -1.217 3.397", "In 2.105 -1.216 3.397", "In 0.004 2.388 -3.430", "In 2.071 -1.193 -3.430", "P 0.004 0.001 -4.343"], "at_the_reference": ["Ge 0.000 0.000 0.000", "P 0.001 0.000 2.382", "P 1.949 1.125 -0.797", "P 0.000 -2.250 -0.797", "P -1.949 1.125 -0.797", "In -2.106 -1.217 3.384", "In 0.001 2.432 3.384", "In 2.107 -1.217 3.384", "In 2.061 1.190 -3.426", "In 0.000 -2.379 -3.426", "In -2.061 1.190 -3.427", "In 2.061 3.629 0.016", "In -2.112 -3.600 0.016", "In -4.173 -0.030 0.016", "In -2.061 3.629 0.015", "In 4.174 -0.030 0.016", "In 2.112 -3.600 0.016"]}, "run_times": ["r²SCAN relaxation of the perfect crystal, in VASP (2 atoms): 128 s on 16 vCPUs (AMD EPYC).", "r²SCAN relaxation of a fault, with single points of it and of the perfect crystal, in VASP, 2 runs (16 to 28 atoms): 157 to 460 s each on 32 vCPUs (AMD EPYC).", "a search of a guest's sites and forms on the learned potential PET-MAD (192 atoms): 84 s on 16 vCPUs (AMD EPYC).", "r²SCAN runs of the wide cell without a guest, in VASP, 2 runs (192 atoms): 831 to 2,124 s each on 32 vCPUs (AMD EPYC).", "r²SCAN relaxation and single point of a guest at one site, in VASP, 5 runs (192 atoms): 1,654 to 2,321 s each on 32 vCPUs (AMD EPYC, Intel Xeon).", "HSE06 single points on r²SCAN's structures, in VASP, 4 runs (192 atoms): 2,915 to 3,684 s each on 32 vCPUs (AMD EPYC, Intel Xeon).", "PBEsol search for the perfect crystal's volume, in VASP (2 atoms): 20 s on 16 vCPUs (AMD EPYC).", "PBEsol single points on r²SCAN's structures, in VASP, 4 runs (192 atoms): 217 to 466 s each on 32 vCPUs (AMD EPYC)."]}